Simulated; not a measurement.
{"reaction": "PtCl2(CO)2 + GeH3 → PtCl(CO)2 + GeH3Cl", "what": "Abstraction in the gas: GeH3 takes Cl from Pt.", "about": "One reaction of two uncharged molecules in the gas. The first is a precursor for atomic layer or chemical vapour deposition, a fragment of one or the product of its earlier exchanges, and the other a co-reactant, etchant, by-product or radical that it may meet. Such reactions run where doses overlap, and are only analogues of those on a surface. The reaction was listed by rule, so the same pair may react faster in another way, and its molecules may never have been made. Each is taken as a monomer, though some, such as BH3 and many of Al's, dimerise. Formulas show which atoms are joined, and no multiple bonds.", "method": {"program": "PySCF 2.15.1, in Gaussian basis sets with density fitting. Elements beyond Kr have scalar-relativistic core potentials, and lighter ones no relativity.", "search": "The learned potential OrbMol-v2 searched each molecule's shapes, conformers and spins. It sought the path from random guesses with the bonds half made, and by drawing the free molecules together, and followed each saddle down on both sides. Isomers of one complex are taken to interconvert freely.", "structures": "The lowest few forms of each molecule and the lowest path's saddles were relaxed in ωB97X-D3(BJ), in def2-TZVP with def2-SVP on C and H. So were that path's intermediates, and the reactants' complex and the deepest one where the potential binds them by over 34 kJ/mol, in one whole spin. That functional also gave the harmonic vibrations (by finite differences), the dipoles, the Mayer bond orders and the Hirshfeld charges, whose free atoms are spherical, spin-restricted Hartree–Fock ones.", "energies": "Single points on those structures in def2-TZVPD, with no counterpoise correction. ωB97M-V is the main method, and each molecule has the spin that is lowest in it. Open shells are unrestricted, and so is a singlet saddle, pair's complex or molecule with a partly filled d shell, where ωB97X-D3(BJ) finds that lower. Those states were tested for stability only in that functional, from which the others start. The d⁰ molecules of Cr, Ru and Os were tested too, unless a doubt says otherwise, but are taken as open shells only where all four functionals prefer that by 8 kJ/mol or more, since exact exchange favours it. Other singlet molecules are restricted and untested. r²SCAN has no exact exchange, and usually puts barriers too low. Spin–orbit coupling is left out, but for the levels of free O, OH and halogen atoms, which are from separate first-order PBE0 runs in our DFT code.", "CCSD(T)": "On restricted Hartree–Fock orbitals with a frozen core, in def2-TZVPP, plus MP2's change on going to def2-QZVPP. It isn't extrapolated to a complete basis. Transition metals' outer s and p shells, and the d shells of Ga to Br and In to I, are correlated in these valence bases with no counterpoise correction, which overbinds their saddles and complexes (by up to 26 kJ/mol, or 39%, in a few tests in MP2).", "thermal_terms": "Ideal gases at 1 bar, of rigid rotors with unscaled harmonic vibrations, each in one conformer. The entropy of modes under about 100 cm⁻¹ is damped by Grimme's formula. All the methods share these terms.", "rates": "Transition-state theory from the free reactants over each saddle, with Eckart's tunnelling. That is in series with their meeting, as hard spheres 5 Å across, and with the products' parting, by detailed balance with such a meeting (or for a single product, with its falling apart at kT/h). They're forward rates, in the limit of high pressure, with any complex in a steady state. An error of 10 kJ/mol changes one eightfold at 300 °C. The shared entropies' error can be tenfold too, and isn't in the spread."}, "known_errors": ["Against measurements on small molecules, ωB97M-V missed three of our five marks. Its reaction enthalpies are off by 7 kJ/mol on average (8%) in 27 cases with no transition metal, which passed, and by 20 (24%) in 14 with one, which missed. Its 16 rates of abstraction are off threefold on average, which passed. Its 12 other rates are off twentyfold, and their changes between like cases by 106%, which missed. The worst are its only two of transition metals: Ti(NMe2)4 with NH3 is ten million times too slow, for no known reason, and Fe(CO)4 with H2, which changes spin, 20,000 times too fast. Its 20 activation energies are off by 7 kJ/mol (42%), which missed. In that order CCSD(T), which lacks that Ti case, is off by 6%, 16%, elevenfold, eightfold and 21%. Four more cases have no calculated rate. Nearly all the rates are of silanes and germanes, and none is of Mo, W, Ru, Rh or Ir, nor of an exchange between centres, a silylation, an addition to an oxo or a transfer of O.", "In 47 random cases with a rate, most of them small, a separate search from other random starts gave one over ten times higher in 1 (2%), by 300,000 times, and over ten times lower in 2.", "DFT refines only the potential's lowest saddle for a stage, unless that fails. "], "molecules": {"PtCl2(CO)2": {"spin": "singlet", "reacting_bonds": ["Pt–Cl 2.28 Å, order 0.81"], "charges_e": ["Pt +0.33"], "dipole_D": 5.68, "symmetry_number": 2}, "GeH3": {"spin": "doublet", "dipole_D": 0.02, "symmetry_number": 3}, "PtCl(CO)2": {"spin": "doublet", "charges_e": ["Pt +0.23"], "dipole_D": 3.62, "symmetry_number": 1}, "GeH3Cl": {"spin": "singlet", "reacting_bonds": ["Ge–Cl 2.15 Å, order 1.01"], "charges_e": ["Ge +0.33"], "dipole_D": 2.04, "symmetry_number": 3}}, "reaction_enthalpy_at_298_K_kJ_mol": {"ωB97M-V": -88.2, "PW6B95-D3(BJ)": -90.0, "PBE0-D3(BJ)": -84.8, "r²SCAN-D4": -77.4, "CCSD(T)": -80.0, "range": "12.6 kJ/mol, 15% of their mean size", "signs": "agree"}, "of_which_zero_point_kJ_mol": 3.3, "reaction_entropy_at_298_K_J_mol_K": 25.8, "ωB97M-V_reaction_free_energy_at_1_bar_kJ_mol": {"100 °C": -97.7, "200 °C": -100.1, "300 °C": -102.4, "400 °C": -104.7}, "paths": [{"whole_spin": "doublet", "tries": 264, "path": "The lowest found. A lower one may exist.", "stages": [{"saddle_between": "the reactants' complex and the products' complex, by descents in DFT", "imaginary_mode_cm-1": "108i", "enthalpy_over_the_free_reactants_at_298_K_kJ_mol": {"ωB97M-V": -29.1, "PW6B95-D3(BJ)": -38.5, "PBE0-D3(BJ)": -34.3, "r²SCAN-D4": -32.2, "CCSD(T)": -25.7, "range": "12.8 kJ/mol, 40% of their mean size", "signs": "agree"}, "of_which_zero_point_kJ_mol": 5.4, "entropy_at_298_K_J_mol_K": -146.9, "parting": ["Pt–Cl 2.54 Å, order 0.42"], "forming": ["Ge–Cl 2.45 Å, order 0.52"], "other_bonds_between_the_two": ["Pt–Ge 2.62 Å, order 0.43", "Cl–Ge 3.17 Å, order 0.12"], "charge_on_the_first_reactants_atoms_e": -0.08, "spin_on_them": 0.89, "structure_Å": "Pt 0.00 0.00 0.00; C -0.74 -1.62 -0.68; O -1.14 -2.61 -1.05; C 1.86 -0.20 -0.69; O 2.77 -0.12 -1.35; Cl 0.56 2.16 0.65; Cl -1.73 -0.05 1.86; Ge -2.34 1.17 -0.18; H -3.50 0.21 -0.45; H -1.75 1.61 -1.54; H -2.69 2.41 0.64"}], "lowest_complexes_found": [{"what": "the reactants' complex", "enthalpy_over_the_free_reactants_at_298_K_kJ_mol": {"ωB97M-V": -45.1, "PW6B95-D3(BJ)": -41.2, "PBE0-D3(BJ)": -38.0, "r²SCAN-D4": -34.0, "range": "11.1 kJ/mol, 28% of their mean size", "signs": "agree"}, "entropy_at_298_K_J_mol_K": -132.1, "parting": ["Pt–Cl 2.30 Å, order 0.77"], "forming": ["Ge–Cl 3.13 Å, order 0.11"], "other_bonds_between_the_two": ["Pt–Ge 2.43 Å, order 0.74"], "charge_on_the_first_reactants_atoms_e": -0.02, "spin_on_them": 0.97}]}], "rates": {"°C": [100, 200, 300, 400], "log10_rate_constant_cm3_per_molecule_and_s": {"ωB97M-V": [-10.2, -10.8, -11.3, -11.6], "PW6B95-D3(BJ)": [-9.6, -10.0, -10.5, -10.9], "PBE0-D3(BJ)": [-9.8, -10.3, -10.8, -11.2], "r²SCAN-D4": [-9.9, -10.5, -11.0, -11.3], "CCSD(T)": [-10.6, -11.2, -11.6, -11.8], "range": [1.0, 1.2, 1.1, 0.9]}, "ωB97M-V_log10_chance_per_collision": [-0.7, -1.4, -1.8, -2.2], "ωB97M-V_limited_at_300_°C_by": "a saddle", "ωB97M-V_tunnelling_factor_at_the_highest_saddle": [1.0, 1.0, 1.0, 1.0]}, "doubts": ["An open 5d shell has strong spin–orbit coupling, which is left out, and can move these energies by tens of kJ/mol.", "Some of these results are doubtful; see the notes after them."], "notes_on_the_results": {"doubts": ["Its highest saddle lies below the free reactants in electronic energy, where transition-state theory overstates the rate. No barrier was sought on the way into the complex before it."]}, "run_times": ["search over shapes, conformers and spins, with the learned potential OrbMol-v2, 4 runs (4 to 7 atoms): 11 to 25 s each on 4 vCPUs (AMD EPYC, Intel Xeon).", "ωB97X-D3(BJ) relaxations and vibrations, and single points in four functionals, in PySCF, 2 runs (6 to 7 atoms): 400 to 2,332 s each on 16 vCPUs (AMD EPYC).", "ωB97X-D3(BJ) relaxations and vibrations, and single points in four functionals, in PySCF, 2 runs (4 to 5 atoms): 32 to 82 s each on 4 vCPUs (AMD EPYC).", "search for a reaction's path, with the learned potential OrbMol-v2, 2 runs (11 atoms): 223 to 405 s each on 16 vCPUs (AMD EPYC).", "ωB97X-D3(BJ) saddle search and vibrations, and single points in four functionals, in PySCF (11 atoms): 4,822 s on 8 vCPUs (AMD EPYC).", "ωB97X-D3(BJ) relaxation of a complex, its vibrations, and single points in four functionals, in PySCF (11 atoms): 1,856 s on 8 vCPUs (AMD EPYC).", "CCSD(T) in a triple-zeta basis, and MP2 in that and a quadruple-zeta one, in PySCF (11 atoms): 15,123 s on 32 vCPUs (AMD EPYC).", "CCSD(T) in a triple-zeta basis, and MP2 in that and a quadruple-zeta one, in PySCF, 2 runs (6 to 7 atoms): 822 to 2,374 s each on 16 vCPUs (AMD EPYC).", "CCSD(T) in a triple-zeta basis, and MP2 in that and a quadruple-zeta one, in PySCF, 2 runs (4 to 5 atoms): 41 to 65 s each on 4 vCPUs (AMD EPYC)."]}